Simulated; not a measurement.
{"reaction": "Ti(N(CH3)2)4 + CH3 → Ti(CH3NCH2)(N(CH3)2)3 + CH4", "what": "Abstraction in the gas: CH3 takes H from C.", "about": "One reaction of two uncharged molecules in the gas. The first is a precursor for atomic layer or chemical vapour deposition, a fragment of one or the product of its earlier exchanges, and the other a co-reactant, etchant, by-product or radical that it may meet. Such reactions run where doses overlap, and are only analogues of those on a surface. The reaction was listed by rule, so the same pair may react faster in another way, and its molecules may never have been made. Each is taken as a monomer, though some, such as BH3 and many of Al's, dimerise. Formulas show which atoms are joined, and no multiple bonds.", "method": {"program": "PySCF 2.15.1, in Gaussian basis sets with density fitting. Elements beyond Kr have scalar-relativistic core potentials, and lighter ones no relativity.", "search": "The learned potential OrbMol-v2 searched each molecule's shapes, conformers and spins. It sought the path from random guesses with the bonds half made, and by drawing the free molecules together, and followed each saddle down on both sides. Isomers of one complex are taken to interconvert freely.", "structures": "The lowest few forms of each molecule and the lowest path's saddles were relaxed in ωB97X-D3(BJ), in def2-TZVP with def2-SVP on C and H. So were that path's intermediates, and the reactants' complex and the deepest one where the potential binds them by over 34 kJ/mol, in one whole spin. That functional also gave the harmonic vibrations (by finite differences), the dipoles, the Mayer bond orders and the Hirshfeld charges, whose free atoms are spherical, spin-restricted Hartree–Fock ones.", "energies": "Single points on those structures in def2-TZVPD, with no counterpoise correction. ωB97M-V is the main method, and each molecule has the spin that is lowest in it. Open shells are unrestricted, and so is a singlet saddle, pair's complex or molecule with a partly filled d shell, where ωB97X-D3(BJ) finds that lower. Those states were tested for stability only in that functional, from which the others start. The d⁰ molecules of Cr, Ru and Os were tested too, unless a doubt says otherwise, but are taken as open shells only where all four functionals prefer that by 8 kJ/mol or more, since exact exchange favours it. Other singlet molecules are restricted and untested. r²SCAN has no exact exchange, and usually puts barriers too low. Spin–orbit coupling is left out, but for the levels of free O, OH and halogen atoms, which are from separate first-order PBE0 runs in our DFT code.", "thermal_terms": "Ideal gases at 1 bar, of rigid rotors with unscaled harmonic vibrations, each in one conformer. The entropy of modes under about 100 cm⁻¹ is damped by Grimme's formula. All the methods share these terms.", "rates": "Transition-state theory from the free reactants over each saddle, with Eckart's tunnelling. That is in series with their meeting, as hard spheres 5 Å across, and with the products' parting, by detailed balance with such a meeting (or for a single product, with its falling apart at kT/h). They're forward rates, in the limit of high pressure, with any complex in a steady state. An error of 10 kJ/mol changes one eightfold at 300 °C. The shared entropies' error can be tenfold too, and isn't in the spread."}, "known_errors": ["Against measurements on small molecules, ωB97M-V missed three of our five marks. Its reaction enthalpies are off by 7 kJ/mol on average (8%) in 27 cases with no transition metal, which passed, and by 20 (24%) in 14 with one, which missed. Its 16 rates of abstraction are off threefold on average, which passed. Its 12 other rates are off twentyfold, and their changes between like cases by 106%, which missed. The worst are its only two of transition metals: Ti(NMe2)4 with NH3 is ten million times too slow, for no known reason, and Fe(CO)4 with H2, which changes spin, 20,000 times too fast. Its 20 activation energies are off by 7 kJ/mol (42%), which missed. In that order CCSD(T), which lacks that Ti case, is off by 6%, 16%, elevenfold, eightfold and 21%. Four more cases have no calculated rate. Nearly all the rates are of silanes and germanes, and none is of Mo, W, Ru, Rh or Ir, nor of an exchange between centres, a silylation, an addition to an oxo or a transfer of O.", "In 47 random cases with a rate, most of them small, a separate search from other random starts gave one over ten times higher in 1 (2%), by 300,000 times, and over ten times lower in 2.", "DFT refines only the potential's lowest saddle for a stage, unless that fails. "], "molecules": {"Ti(N(CH3)2)4": {"spin": "singlet", "reacting_bonds": ["C–H 1.11 Å, order 0.94"], "dipole_D": 0.0, "symmetry_number": 2}, "CH3": {"spin": "doublet", "dipole_D": 0.0, "symmetry_number": 6}, "Ti(CH3NCH2)(N(CH3)2)3": {"spin": "doublet", "dipole_D": 4.14, "symmetry_number": 1}, "CH4": {"spin": "singlet", "reacting_bonds": ["C–H 1.10 Å, order 1.00"], "dipole_D": 0.0, "symmetry_number": 12}}, "reaction_enthalpy_at_298_K_kJ_mol": {"ωB97M-V": -76.5, "PW6B95-D3(BJ)": -82.2, "PBE0-D3(BJ)": -66.8, "r²SCAN-D4": -60.9, "range": "21.3 kJ/mol, 30% of their mean size", "signs": "agree"}, "of_which_zero_point_kJ_mol": 5.3, "reaction_entropy_at_298_K_J_mol_K": 7.7, "ωB97M-V_reaction_free_energy_at_1_bar_kJ_mol": {"100 °C": -79.2, "200 °C": -79.4, "300 °C": -79.5, "400 °C": -79.4}, "paths": [{"whole_spin": "doublet", "tries": 224, "path": "The lowest found. A lower one may exist.", "stages": [{"saddle_between": "the reactants' complex and the products' complex, by descents on the potential, whose saddle is like this one", "imaginary_mode_cm-1": "1441i", "enthalpy_over_the_free_reactants_at_298_K_kJ_mol": {"ωB97M-V": 32.5, "PW6B95-D3(BJ)": 19.1, "PBE0-D3(BJ)": 14.7, "r²SCAN-D4": 13.6, "range": "18.9 kJ/mol, 95% of their mean size", "signs": "agree"}, "of_which_zero_point_kJ_mol": -2.6, "entropy_at_298_K_J_mol_K": -124.4, "parting": ["C–H 1.26 Å, order 0.62"], "forming": ["C–H 1.48 Å, order 0.42"], "charge_on_the_first_reactants_atoms_e": 0.05, "spin_on_them": 0.44, "structure_Å": "Ti 0.00 0.00 0.00; C 2.76 -0.76 0.28; H 3.31 -1.44 -0.39; H 2.77 0.24 -0.18; H 3.32 -0.70 1.23; N 1.39 -1.19 0.48; C 1.29 -2.49 1.11; H 0.24 -2.77 1.26; H 1.77 -3.28 0.50; H 1.78 -2.51 2.11; C -1.40 0.62 -2.42; H -2.02 -0.10 -2.98; H -1.15 1.45 -3.11; H -2.01 1.03 -1.60; N -0.20 0.00 -1.88; C 0.65 -0.59 -2.89; H 0.11 -1.38 -3.46; H 1.53 -1.05 -2.43; H 1.00 0.16 -3.63; C 0.92 1.87 1.96; H 0.94 0.89 2.46; H 0.28 2.54 2.57; H 1.95 2.28 1.99; N 0.43 1.74 0.61; C 0.39 3.00 -0.11; H -0.27 3.73 0.39; H 0.02 2.84 -1.13; H 1.40 3.46 -0.18; C -2.27 -1.77 0.30; H -1.75 -2.12 -0.61; H -2.25 -2.59 1.04; H -3.33 -1.59 0.03; N -1.63 -0.57 0.81; C -2.23 -0.05 1.99; H -3.34 -0.08 1.98; H -1.86 0.95 2.24; H -1.90 -0.77 2.98; C -1.33 -1.63 4.04; H -1.85 -2.59 3.94; H -1.55 -1.10 4.97; H -0.27 -1.66 3.77"}], "lowest_complexes_found": [{"what": "the reactants' complex", "enthalpy_over_the_free_reactants_at_298_K_kJ_mol": {"ωB97M-V": -7.5, "PW6B95-D3(BJ)": -8.9, "PBE0-D3(BJ)": -7.5, "r²SCAN-D4": -6.4, "range": "2.5 kJ/mol, of values near zero", "signs": "agree"}, "entropy_at_298_K_J_mol_K": -104.1, "parting": ["C–H 1.10 Å, order 0.92"], "forming": ["C–H 2.70 Å, order 0.02"], "charge_on_the_first_reactants_atoms_e": -0.01, "spin_on_them": 0.04}]}], "rates": {"°C": [100, 200, 300, 400], "log10_rate_constant_cm3_per_molecule_and_s": {"ωB97M-V": [-16.9, -16.1, -15.5, -15.0], "PW6B95-D3(BJ)": [-15.1, -14.6, -14.3, -14.0], "PBE0-D3(BJ)": [-14.5, -14.2, -13.9, -13.7], "r²SCAN-D4": [-14.4, -14.0, -13.8, -13.6], "range": [2.5, 2.1, 1.7, 1.4]}, "ωB97M-V_log10_chance_per_collision": [-7.7, -6.9, -6.4, -5.9], "ωB97M-V_limited_at_300_°C_by": "a saddle", "ωB97M-V_tunnelling_factor_at_the_highest_saddle": [4.2, 2.4, 1.8, 1.5]}, "run_times": ["search over shapes, conformers and spins, with the learned potential OrbMol-v2, 2 runs (36 to 37 atoms): 112 to 239 s each on 16 vCPUs (AMD EPYC, Intel Xeon).", "ωB97X-D3(BJ) relaxations and vibrations, and single points in four functionals, in PySCF, 2 runs (36 to 37 atoms): 5,897 to 8,478 s each on 16 vCPUs (AMD EPYC, Intel Xeon).", "search over shapes, conformers and spins, with the learned potential OrbMol-v2, 2 runs (4 to 5 atoms): 9 to 13 s each on 4 vCPUs (AMD EPYC, Intel Xeon).", "ωB97X-D3(BJ) relaxations and vibrations, and single points in four functionals, in PySCF, 2 runs (4 to 5 atoms): 15 to 17 s each on 4 vCPUs (AMD EPYC).", "search for a reaction's path, with the learned potential OrbMol-v2, 2 runs (41 atoms): 1,272 to 2,177 s each on 16 vCPUs (AMD EPYC).", "ωB97X-D3(BJ) saddle search and vibrations, and single points in four functionals, in PySCF (41 atoms): 8,195 s on 32 vCPUs (AMD EPYC).", "ωB97X-D3(BJ) relaxation of a complex, its vibrations, and single points in four functionals, in PySCF (41 atoms): 6,919 s on 32 vCPUs (AMD EPYC)."]}